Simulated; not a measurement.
{"formula": "MnPd3Au2", "space_group": "Cmmm", "property": "orbital make-up of the electronic states", "method": {"name": "r²SCAN, with Löwdin's projections of the states", "program": "our DFT code", "known_error": "In our tests on 61 crystals, our DFT code and VASP agreed within 0.05 eV on a centre and 1 point on a share nine times in ten, but another choice of orbitals often changes a share by 10 to 60% of itself, and typically moves a centre by 0.1 eV, or by 0.3 for an early metal's d and 0.7 for a metal's p."}, "notes": ["Our DFT code projects the states on free atoms' orbitals, made orthogonal by Löwdin's method, and our own script averages over energy, so counts and shares are approximate.", "A shell's centre is the mean energy of the middle 80% of its filled states, over all its element's atoms, and its marks are the means around their 10% and 90% points. Its count includes its share of the bonds, so a formally empty shell has one too.", "Energies are from the Fermi level, and states are counted down to −12 eV. A shell may have gaps between its marks, so its centre is a mean and needn't be a level. Weight in a distant band can pull a mark far out, and the centre too.", "Densities of states are of both spins, and are converged to about 5%, except beside narrow peaks and in dips. Those at the Fermi level are averaged over about 0.1 eV, so beside a steep edge they take in its tail.", "The rest of the states lies in shells that aren't named, such as most elements' outer s, or in no orbital, as between the atoms. Most metals' empty p shells aren't projected on, so their neighbours' counts and shares take in part of that weight.", "These states are calculated without spin–orbit coupling, which would split Au 5d.", "The remaining notes are on the crystal's structure and ground state.", "r²SCAN can give a metal moments that are too large, or that the real one lacks, and can choose the wrong order."], "caution": "The crystal's structure or ground state is in some doubt; see the notes after the results.", "structure": {"cell": {"a": 4.048, "b": 12.131, "c": 3.848}, "sites": [["Mn", "2a", 0, 0, 0], ["Pd", "2c", 0.5, 0, 0.5], ["Pd", "4j", 0, 0.164, 0.5], ["Au", "4i", 0, 0.3365, 0]], "relaxed_in": "r²SCAN", "starting_structure": "a guess, made by putting other elements into another crystal's structure, and relaxing or resizing it with learned potentials"}, "values": {"filled_shells": {"Mn 3d": {"electrons_per_atom": 5.4, "centre_eV": -3.13, "lower_mark_eV": -4.9, "upper_mark_eV": -1.4}, "Pd 4d": {"electrons_per_atom": 9.4, "centre_eV": -2.41, "lower_mark_eV": -5.0, "upper_mark_eV": -0.8}, "Au 5d": {"electrons_per_atom": 9.7, "centre_eV": -4.31, "lower_mark_eV": -5.7, "upper_mark_eV": -1.7}}, "states_at_the_fermi_level_per_eV_per_atom": 0.33, "mean_states_per_eV_per_atom_in_ranges_from_the_fermi_level": {"−1.5 to 0 eV": 1.25, "−0.3 to 0 eV": 0.4, "0 to 0.3 eV": 0.33, "0 to 1.5 eV": 0.28}, "shares_at_the_fermi_level_percent": {"Pd 4d": 44, "Au 5d": 11, "Mn 3d": 6, "the rest": 39}, "states_at_the_fermi_level_per_eV_per_atom_of_its_element": {"Mn 3d": 0.12, "Pd 4d": 0.29, "Au 5d": 0.11}}, "ground_state": {"method": "r²SCAN", "program": "our DFT code", "energy_above_hull_meV_per_atom": 0, "magnetic_order": "ferromagnetic", "kind_of_order_is_decided_in_this_method": false}, "notes_on_the_results": {"notes": ["Within 1.5 eV of the Fermi level the density of states, per eV and atom and averaged over about 0.1 eV, is highest (2.13) at −1.40 eV. Within 1.5 eV of the Fermi level it is lowest (0.25) at +1.30 eV.", "The remaining notes are on the crystal's structure and ground state.", "The magnetic order is undecided, since the lowest states are too close to rank with confidence."]}, "run_times": {"this_property": ["Our DFT code, r²SCAN single point with density of states (6 atoms, 9×9×9 k-mesh, 17×17×17 k-mesh for the density of states, spin-polarised): 49 s on 16 vCPUs (AMD EPYC)."]}}